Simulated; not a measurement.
{"formula": "Ni13Ga5", "space_group": "C2/m", "property": "plasma frequency and Fermi velocity", "method": {"name": "r²SCAN", "program": "The DFT code and BoltzTraP2 26.3.1", "known_error": "In our tests on 28 metals, its plasma frequencies missed the measured ones by 13% in the median and were mostly too high, most of all in the magnets Fe and FeSn, at 1.7 and 2.6 times the measured."}, "notes": ["BoltzTraP2 interpolated the bands from 6402 irreducible k-points. The sums over the Fermi surface are at 300 K, without spin–orbit coupling. The plasma frequency is Drude's, unscreened. All electrons are taken to have one mean free path λ, which isn't calculated. Correlations that make electrons heavier are left out.", "These are the figures of the magnetic order that is given, and can change much with that order."], "caution": "The crystal's structure or ground state is in some doubt; see the notes after the results.", "values": {"plasma_frequency_eV": 2.69, "rms_fermi_velocity_1e5_m_per_s": 2.2, "resistivity_times_mean_free_path_1e-16_ohm_m2": 17.2, "lowest_plasma_frequency_eV": 2.28, "highest_plasma_frequency_eV": 2.94, "resistivity_times_mean_free_path_along_best_axis_1e-16_ohm_m2": 14.4, "resistivity_times_mean_free_path_along_worst_axis_1e-16_ohm_m2": 24.6, "spin_polarisation_of_current_percent": -3}, "structure": {"cell": {"a": 22.616, "b": 3.644, "c": 4.973, "beta": 100.92}, "sites": [["Ni", "2a", 0, 0, 0], ["Ni", "4i", 0.1127, 0, 0.5837], ["Ni", "4i", 0.2192, 0, 0.1079], ["Ni", "4i", 0.2244, 0, 0.6039], ["Ni", "4i", 0.3337, 0, 0.6719], ["Ni", "4i", 0.4418, 0, 0.1987], ["Ni", "4i", 0.4459, 0, 0.7012], ["Ga", "2c", 0, 0, 0.5], ["Ga", "4i", 0.1076, 0, 0.0921], ["Ga", "4i", 0.328, 0, 0.1814]], "relaxed_in": "r²SCAN", "starting_structure": "a guess, made by putting other elements into another crystal's structure, and relaxing or resizing it with learned potentials"}, "ground_state": {"method": "r²SCAN", "program": "dft", "energy_above_hull_meV_per_atom": 29, "magnetic_order": "ferrimagnetic", "kind_of_order_is_decided_in_this_method": false}, "notes_on_the_results": {"notes": ["The plasma frequency is 2.94 eV at 17° from the normal to the ab plane, 2.81 along b and 2.28 at 17° from a, with a root mean square of 2.69.", "The resistivity times λ is 14.4 × 10⁻¹⁶ Ω m² at 9° from the normal to the ab plane, 15.4 along b and 24.6 at 9° from a, with a harmonic mean of 17.2.", "The mean plasma frequency is 1.88 eV for the majority spin and 1.93 eV for the minority spin, which add in squares. In these sums the two spins have 0.34 and 0.30 states per eV and atom, with root-mean-square velocities of 2.10 and 2.31 × 10⁵ m/s. With one relaxation time, the current's spin polarisation is 3%, in favour of the minority spin.", "The remaining notes are on the crystal's structure and ground state.", "The magnetic order is undecided, since the lowest states are too close to rank with confidence. DFT often gives a metal weak moments that the real one lacks, so this one's may not be real."]}, "run_times": {"this_property": ["r²SCAN single point with band energies, 42 runs (18 atoms, 512 k-points, spin-polarised): from 96 s (bands at 160 k-points) to 4.8 min (bands at 273 k-points) on 16 vCPUs (Intel Xeon), summing to 1.8 h.", "BoltzTraP2, band interpolation and Boltzmann transport, 4 runs (18 atoms, 27 bands): from 6 s (116 irreducible k-points) to 26 s (2,017 irreducible k-points) on 4 vCPUs, summing to 49 s.", "BoltzTraP2, band interpolation and Boltzmann transport (18 atoms, 27 bands, 6,402 irreducible k-points): 1.8 min on 32 vCPUs (Intel Xeon).", "Together these used 29 vCPU-hours."]}}